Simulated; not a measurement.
{"formula": "CeBeH5", "space_group": "Imm2", "property": "Bader charges", "method": {"name": "r²SCAN, with Bader's analysis of the density", "program": "our DFT code", "known_error": "In our tests on over 100 crystals, our DFT code's and VASP's mean charges of an element differed by 0.01 e in the median, and by about 0.3 e at most, in perchlorates, where our DFT code's match a calculation with all the electrons."}, "notes": ["A Bader charge is not an oxidation state: in a salt it's usually smaller, and in an alloy it also counts how the atoms share the space.", "Our own script averages the atoms' charges, and gives any maximum of the density on a bond between two like atoms of a non-metal or metalloid to those atoms.", "Electrons between the atoms, as in an electride, count as an atom's unless the density has a maximum there.", "The remaining notes are on the crystal's structure and ground state.", "r²SCAN leaves the 4f electron of trivalent Ce at the Fermi level, which can make an insulator a metal. A partly filled 4f shell has several states in r²SCAN, and a calculation can end in one that is up to 0.1 eV per atom above the lowest.", "r²SCAN can give a metal moments that are too large, or that the real one lacks, and can choose the wrong order."], "caution": "The crystal's structure or ground state is in some doubt; see the notes after the results.", "structure": {"cell": {"a": 4.664, "b": 6.418, "c": 3.823}, "sites": [["Ce", "2a", 0, 0, 0], ["Be", "2b", 0, 0.5, 0.0487], ["H", "2b", 0, 0.5, 0.4361], ["H", "8e", 0.2388, 0.3397, 0.9919]], "relaxed_in": "r²SCAN", "starting_structure": "a guess, made by putting other elements into another crystal's structure, and relaxing or resizing it with learned potentials"}, "values": {"mean_charges_e": {"Ce": 1.83, "Be": 1.64, "H": -0.69}, "mean_basin_volumes_Å3": {"Ce": 18.2, "Be": 1.9, "H": 7.4}}, "ground_state": {"method": "r²SCAN", "program": "our DFT code", "energy_above_hull_meV_per_atom": 3, "magnetic_order": "ferromagnetic", "kind_of_order_is_decided_in_this_method": false}, "notes_on_the_results": {"notes": ["The remaining notes are on the crystal's structure and ground state.", "The magnetic order is undecided, since the lowest states are too close to rank with confidence."]}, "run_times": {"this_property": ["Our DFT code, r²SCAN single point with Bader charges (7 atoms, 2,048 k-points, spin-polarised): 18 s on 16 vCPUs (AMD EPYC)."]}}